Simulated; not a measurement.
{"formula": "KRaBiO4", "space_group": "I4mm", "property": "Bader charges", "method": {"name": "r²SCAN, with Bader's analysis of the density", "program": "our DFT code", "known_error": "In our tests on over 100 crystals, our DFT code's and VASP's mean charges of an element differed by 0.01 e in the median, and by about 0.3 e at most, in perchlorates, where our DFT code's match a calculation with all the electrons."}, "notes": ["Sites are numbered by element in the order of the structure's list, and are given only where an element's atoms differ by 0.05 e or more.", "A Bader charge is not an oxidation state: in a salt it's usually smaller, and in an alloy it also counts how the atoms share the space.", "Our own script averages the atoms' charges, and gives any maximum of the density on a bond between two like atoms of a non-metal or metalloid to those atoms.", "The values leave out spin–orbit coupling.", "The remaining notes are on the crystal's structure and ground state.", "Nearly all the compounds of Ra from which the hull is built are copies of like elements' compounds, so a missing competing phase is likelier than usual.", "The gap in r²SCAN is typically 20 to 30% too narrow, by our tests."], "values": {"mean_charges_e": {"K": 0.85, "Ra": 1.63, "Bi": 2.55, "O": -1.26}, "charges_of_unlike_sites_e": {"O1": -1.22, "O2": -1.24, "O3": -1.28}, "mean_basin_volumes_Å3": {"K": 19.5, "Ra": 28.5, "Bi": 12.5, "O": 15.9}}, "structure": {"cell": {"a": 4.279, "c": 13.565}, "sites": [["K", "2a", 0, 0, 0], ["Ra", "2a", 0, 0, 0.2964], ["Bi", "2a", 0, 0, 0.6401], ["O", "2a", 0, 0, 0.4912], ["O", "2a", 0, 0, 0.7934], ["O", "4b", 0, 0.5, 0.1506]], "relaxed_in": "r²SCAN", "starting_structure": "a guess, made by putting other elements into another crystal's structure, with its cell estimated from like compounds, by learned potentials and a fit to DFT's volumes"}, "ground_state": {"method": "r²SCAN", "program": "our DFT code", "energy_above_hull_meV_per_atom": 0, "magnetic_order": "none"}, "run_times": {"this_property": ["Our DFT code, r²SCAN single point with Bader charges (7 atoms, 288 k-points): 18 s on 4 vCPUs (Intel Xeon)."]}}